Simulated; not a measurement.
{"material": "Pm-3m LuPd(110) on C2/c SrGa₄O₇(001)", "family": "metals on semiconductors and insulators", "design": {"substrate": "SrGa4O7", "film": "LuPd", "fit": 1}, "method": "One abrupt interface between two stoichiometric slabs in vacuum, at 0 K, with the film strained to the substrate. Indices are on the axes of each space group's standard setting. Each crystal was relaxed beforehand in r²SCAN+rVV10 in VASP. The learned potential PET-MAD ranked its faces and endings, and with D3 chose the arrangement, and but for magnetic metals and some other magnets set the film's thinning and inner displacements and each slab's far face, which DFT holds as they are. r²SCAN+rVV10 in our DFT code (PAW, 480 eV, dipole correction) relaxed up to 6 Å on each side of the interface, and the same atoms of each slab alone, for up to three pairs of endings. The values are those of the pair with the highest work of separation less the cost of its two cuts, which is the potential's less what the bare slabs gain in DFT. That pair's bare substrate is then looked up in a table, made once beforehand, of the slabs that this library's calculations relaxed for the same cut of that face. The lowest in the same cell and on the same k-mesh is taken, unless one on another mesh, or in a smaller cell that tiles this one, is clearly lower. Any with more paired anions is passed over. The table's slab is run as it stands, in this cell and on this k-mesh, and here it's 0.22 J/m² lower than the search's own. So the work of separation, the substrate's bare levels and the dipole are that slab's. The bare film is the search's own, and may not be its lowest. The field that carries the joined cell's band edges to the interface is still fitted with the search's own slab. Band edges are those of the unstrained bulk crystals in HSE06, plus any spin–orbit shift, lined up by the atoms' potentials in each slab's middle, and followed to the interface along any field there. The spin–orbit shifts of SrGa₄O₇ are from r²SCAN in VASP.", "check_against_measurements": {"summary": "The barriers were compared with published measurements on 249 pairs, whatever face was measured and with a pair's two barriers related by its measured gap, and were 0.45 eV off for electrons and 0.53 for holes (root mean square), with the largest misses on wide gaps. Their differences between two substrates under one metal beat predicting none, though for electrons only narrowly without the gaps of over 5 eV, but those between two metals on one substrate didn't: they were 0.44 eV off against 0.38, though 70% of those measured at 0.2 eV or more had the right sign. The works were compared with those of 62 pairs, mostly from liquid drops on ceramics or glass and then raised by 28% (the median by which the solid metals' calculated surface energies exceed their liquids' measured surface tensions), and were 0.76 J/m² too high on average, most of all on nitrides, SiC and diamond, and their differences were worse than predicting none (1.04 against 0.54 J/m²). The dipole is unchecked. Where two metals' barriers were calculated to differ by 0.65 eV or more, the measured difference was typically a third of that, so a ranking of metals is the calculation's, and may not hold in real contacts. The 25 electron barriers that were calculated at 0.6 eV or less, with 1.5 eV or more for holes, were 0.5 eV too low on average. About a fifth of the library was added after this comparison: most of its magnets, ordered alloys and semimetals, every crystal of over 24 atoms, and those with Pr, Nd or a noble gas. Eleven electron barriers with those metals, seven of them Cr's, were then 0.77 eV off, or 0.43 without Cr on BN, which was 2.2 eV too low. Three more were stopped unfinished.", "properties": {"electron barrier": {"bar": "missed, with an error in a change of substrate of 0.63 eV, against a bar of 0.40 and 1.31 for predicting no change", "least_change_taken_as_resolved": "0.65 eV"}, "hole barrier": {"bar": "missed, with an error in a change of substrate of 0.80 eV, against a bar of 0.40 and 1.71 for predicting no change", "least_change_taken_as_resolved": "0.8 eV"}}, "failed": {"a barrier's change between two metals on one substrate": "an error of 0.44 eV, against a bar of 0.40 and 0.38 for predicting no change", "work of separation": "an error in a change of 1.04 J/m², against a bar of 0.45 and 0.54 for predicting no change"}}, "known_limit": "Against measurements of liquid metals on crystals with a gap, this method's works of separation did worse than predicting no change. They are those of ideal, clean faces, and can be many times the measured ones, above all on diamond, SiC and nitrides. Where our DFT code holds a lanthanide's 4f shell in the core, it uses pslibrary's PAW files with an added f projector. That projector was set by agreement with VASP, so a repeat in VASP isn't wholly independent.", "warnings": ["The 4f electrons of Lu are held in the core, as for a trivalent atom, by pslibrary's PAW files with an added f projector that was set by agreement with VASP.", "Nothing tests how far the two crystals would react in time, or whether this interface could be grown. Other faces, endings or oxygen contents can give very different values."], "caution": "Some of these results are doubtful; see the notes after them.", "substrate": {"formula": "SrGa4O7", "space_group": "C2/c", "lattice_lengths_A": [13.459, 9.214, 5.705], "face": "(001)", "cells_in_the_ending": 1, "outer_planes_before_relaxing": "O₂, O at 0.5 Å, SrGa₂O at 1.0 Å, Ga₂ at 1.2 Å", "on_the_relaxed_bare_face": "each element's outermost atom lies at a depth of 0.0 Å for O, 0.6 Å for Sr and 0.6 Å for Ga", "hse06_gap_eV": 4.37, "r2scan_rvv10_gap_without_spin_orbit_coupling_eV": 3.16, "spin_orbit_coupling_included": true, "bare_ionisation_energy_eV": 7.41, "bare_electron_affinity_eV": 3.04}, "film": {"formula": "LuPd", "space_group": "Pm-3m", "lattice_lengths_A": [3.395, 3.395, 3.395], "face": "(110)", "cells_in_the_ending": 1, "outer_planes_before_relaxing": "LuPd, LuPd at 2.4 Å", "on_the_relaxed_bare_face": "each element's outermost atom lies at a depth of 0.0 Å for Lu and 0.3 Å for Pd", "note": "The lattice lengths are the unstrained crystal's, and the bare levels the strained film's.", "bare_work_function_eV": 3.5}, "fit": "4 cells of LuPd(110) on 1 of SrGa₄O₇(001), with [1-1-2] along [1-10], in 62.0 Å² and 124 atoms; the film is strained by −0.9% and −4.1% in the plane and +2.8% along its normal", "values": {"electron_barrier_eV": 0.61, "hole_barrier_eV": 3.76, "work_of_separation_J_per_m2": 2.5, "shortest_distance_across_A": 2.12, "interface_dipole_eV": -0.15}, "standard_errors": {}, "definitions": {"electron_barrier_eV": "The substrate's conduction edge less the Fermi level.", "hole_barrier_eV": "The Fermi level less the substrate's valence edge.", "work_of_separation_J_per_m2": "The energy to part the interface into two relaxed slabs, with the film still strained.", "shortest_distance_across_A": "The shortest distance between an atom of the substrate and one of the film.", "interface_dipole_eV": "How far joining raises the film's levels against the substrate's, from where a common vacuum level puts them."}, "search": ["the learned potential PET-MAD, with D3's dispersion, relaxed 32 placings, and has a work of separation of 2.67 J/m² for this one, against its own bare slabs", "SrGa₄O₇ ends, before relaxing and in one cell of its face, in O₂, O at 0.5 Å, SrGa₂O at 1.0 Å, Ga₂ at 1.2 Å", "LuPd ends, before relaxing and in one cell of its face, in LuPd, LuPd at 2.4 Å"], "other_endings": [], "bonding": "shortest distance across 2.12 Å (Lu–O, the film's atom first); contacts within 1.17 times their covalent radii and 0.7 Å of both atoms' shortest: Lu–O 9.7 per nm² at 2.12–2.22 Å, Pd–O 1.6 per nm² at 2.38 Å, Pd–Ga 4.8 per nm² at 2.49–2.63 Å, Lu–Ga 1.6 per nm² at 2.81 Å", "structure": {"cell_A": [[8.155, 0.0, 0.0], [2.951, 7.603, 0.0], [0.0, 0.0, 43.2]], "symbols": "O O O Ga Ga Sr O Ga Ga O O O O O O Ga Ga Sr O Ga Ga O O O O O O Ga Ga Sr O Ga Ga O O O O O O Ga Ga Sr O Ga Ga O O O O O O Ga Ga Sr O Ga Ga O O O O O O Ga Ga Sr O Ga Ga O O O O O O Ga Ga Sr O Ga Ga O O O Lu Pd Lu Pd Lu Pd Lu Pd Lu Pd Lu Pd Lu Pd Lu Pd Lu Pd Lu Pd Lu Pd Lu Pd Lu Pd Lu Pd Lu Pd Lu Pd Lu Pd Lu Pd Lu Pd Lu Pd", "substrate_atoms": 84, "positions_from_the_learned_potential_A": [[6.07, 3.23, 6.87], [0.52, 1.13, 6.65], [4.34, 5.76, 6.95], [1.45, 2.21, 7.62], [8.85, 5.5, 8.04], [5.22, 1.29, 7.48], [9.6, 6.88, 7.23], [3.28, 7.07, 7.4], [5.49, 4.64, 7.73], [9.63, 3.9, 8.11], [7.05, 5.67, 8.39], [2.81, 1.52, 8.66], [4.86, 4.15, 9.45], [3.47, 7.36, 9.37], [6.2, 1.44, 9.74], [2.1, 0.48, 10.02], [7.24, 5.74, 10.24], [2.64, 3.82, 10.31], [9.13, 6.0, 10.02], [7.1, 0.0, 10.31], [5.76, 3.01, 10.55], [6.23, 7.03, 10.93], [7.16, 4.13, 11.16], [1.69, 1.71, 11.34], [4.65, 2.66, 11.98], [7.43, 0.22, 12.17], [3.01, 4.93, 12.45], [0.6, 1.4, 12.77], [7.42, 4.4, 13.0], [3.84, 0.54, 13.04], [8.23, 6.04, 13.04], [10.05, 6.21, 13.07], [4.21, 3.87, 13.31], [8.21, 2.91, 13.62], [5.79, 4.68, 13.9], [1.58, 0.55, 14.1], [3.52, 2.94, 14.72], [10.41, 6.41, 14.92], [5.04, 0.58, 15.2], [3.84, 7.22, 15.51], [6.15, 4.89, 15.75], [1.25, 2.95, 15.78], [7.97, 5.06, 15.78], [8.79, 6.69, 15.82], [4.5, 2.09, 16.05], [5.05, 6.17, 16.36], [5.82, 3.27, 16.65], [0.45, 0.84, 16.84], [3.38, 1.78, 17.47], [9.11, 6.95, 17.66], [1.73, 4.06, 17.95], [7.48, 0.53, 18.26], [6.14, 3.53, 18.49], [5.52, 7.27, 18.53], [6.96, 5.17, 18.53], [8.78, 5.33, 18.56], [2.94, 3.0, 18.8], [6.94, 2.04, 19.11], [4.52, 3.81, 19.39], [3.25, 7.28, 19.59], [2.31, 2.08, 20.25], [9.09, 5.48, 20.4], [6.77, 7.31, 20.89], [2.48, 6.33, 20.91], [4.81, 3.99, 21.24], [8.14, 2.13, 21.29], [6.62, 4.14, 21.33], [7.48, 5.72, 21.36], [3.26, 1.27, 21.64], [3.7, 5.31, 21.76], [4.52, 2.5, 22.31], [10.16, 7.59, 22.22], [1.82, 1.0, 22.77], [8.16, 5.7, 23.13], [7.99, 2.67, 24.08], [8.85, 7.42, 23.45], [4.62, 2.78, 24.28], [3.83, 6.5, 23.77], [5.53, 4.59, 24.34], [7.52, 4.51, 24.48], [1.7, 1.9, 24.35], [4.5, 0.74, 24.19], [2.82, 3.43, 24.42], [9.81, 7.5, 25.1], [5.26, 5.4, 36.55], [5.17, 2.55, 36.22], [6.55, 3.5, 33.95], [3.86, 4.45, 34.12], [5.25, 5.41, 31.54], [5.16, 2.56, 31.54], [6.58, 3.5, 29.16], [3.86, 4.48, 29.02], [5.37, 5.22, 26.49], [5.09, 2.54, 27.0], [2.48, 3.5, 36.55], [2.39, 0.65, 36.22], [3.78, 1.6, 33.95], [1.09, 2.55, 34.12], [2.47, 3.51, 31.54], [2.38, 0.65, 31.54], [3.69, 1.57, 29.13], [1.06, 2.62, 28.99], [2.45, 3.54, 26.54], [2.07, 0.62, 26.67], [7.86, 1.6, 36.55], [2.57, 6.35, 36.22], [3.95, 7.3, 33.95], [6.47, 0.65, 34.12], [7.85, 1.61, 31.54], [2.56, 6.36, 31.54], [3.91, 7.37, 29.08], [6.39, 0.7, 28.98], [7.62, 1.73, 26.05], [2.63, 6.33, 26.92], [8.03, 7.3, 36.55], [7.94, 4.45, 36.22], [9.33, 5.4, 33.95], [6.64, 6.36, 34.12], [8.02, 7.31, 31.54], [7.94, 4.46, 31.54], [9.33, 5.5, 29.18], [6.59, 6.38, 28.95], [7.86, 7.5, 26.2], [8.03, 4.63, 26.94]], "relaxed_positions_A": [[6.07, 3.23, 6.87], [0.52, 1.13, 6.65], [4.34, 5.76, 6.95], [1.45, 2.21, 7.62], [8.85, 5.5, 8.04], [5.22, 1.29, 7.48], [9.6, 6.88, 7.23], [3.28, 7.07, 7.4], [5.49, 4.64, 7.73], [9.63, 3.9, 8.11], [7.05, 5.67, 8.39], [2.81, 1.52, 8.66], [4.86, 4.15, 9.45], [3.47, 7.36, 9.37], [6.2, 1.44, 9.74], [2.1, 0.48, 10.02], [7.24, 5.74, 10.24], [2.64, 3.82, 10.31], [9.13, 6.0, 10.02], [7.1, 0.0, 10.31], [5.76, 3.01, 10.55], [6.23, 7.03, 10.93], [7.16, 4.13, 11.16], [1.69, 1.71, 11.34], [4.65, 2.66, 11.98], [7.43, 0.22, 12.17], [3.01, 4.93, 12.45], [0.6, 1.4, 12.77], [7.42, 4.4, 13.0], [3.84, 0.54, 13.04], [8.23, 6.04, 13.04], [10.05, 6.21, 13.07], [4.21, 3.87, 13.31], [8.21, 2.91, 13.62], [5.79, 4.68, 13.9], [1.58, 0.55, 14.1], [3.52, 2.94, 14.72], [10.41, 6.41, 14.92], [5.04, 0.58, 15.2], [3.84, 7.22, 15.51], [6.15, 4.89, 15.75], [1.25, 2.95, 15.78], [7.97, 5.06, 15.78], [8.79, 6.69, 15.82], [4.5, 2.09, 16.05], [5.05, 6.17, 16.36], [5.82, 3.27, 16.65], [0.45, 0.84, 16.84], [3.38, 1.78, 17.47], [9.11, 6.95, 17.66], [1.73, 4.06, 17.95], [7.48, 0.53, 18.26], [6.14, 3.53, 18.49], [5.52, 7.27, 18.53], [6.96, 5.17, 18.53], [8.78, 5.33, 18.56], [2.94, 3.0, 18.8], [6.94, 2.04, 19.11], [4.52, 3.81, 19.39], [3.25, 7.28, 19.59], [2.34, 2.06, 20.25], [9.09, 5.46, 20.39], [6.78, 7.29, 20.89], [2.47, 6.33, 20.9], [4.81, 3.96, 21.26], [8.14, 2.13, 21.32], [6.62, 4.12, 21.3], [7.49, 5.7, 21.36], [3.27, 1.25, 21.66], [3.7, 5.3, 21.75], [4.54, 2.48, 22.34], [10.13, 7.59, 22.19], [1.8, 0.99, 22.74], [8.24, 5.64, 23.09], [7.99, 2.69, 24.08], [8.82, 7.39, 23.43], [4.63, 2.77, 24.34], [3.8, 6.49, 23.75], [5.54, 4.71, 24.34], [7.53, 4.53, 24.47], [1.71, 1.86, 24.35], [4.38, 0.57, 24.12], [2.81, 3.42, 24.42], [9.77, 7.58, 25.08], [5.28, 5.39, 36.51], [5.19, 2.54, 36.17], [6.57, 3.49, 33.91], [3.89, 4.44, 34.08], [5.27, 5.39, 31.5], [5.18, 2.54, 31.5], [6.59, 3.51, 29.09], [3.86, 4.49, 29.01], [5.36, 5.26, 26.43], [5.07, 2.58, 26.93], [2.5, 3.49, 36.51], [2.41, 0.64, 36.17], [3.8, 1.59, 33.91], [1.11, 2.54, 34.08], [2.49, 3.49, 31.5], [2.41, 0.64, 31.5], [3.71, 1.59, 29.07], [1.07, 2.63, 28.98], [2.44, 3.6, 26.49], [2.08, 0.68, 26.65], [7.88, 1.59, 36.51], [2.59, 6.34, 36.17], [3.97, 7.29, 33.91], [6.49, 0.64, 34.08], [7.87, 1.59, 31.5], [2.58, 6.34, 31.5], [3.92, 7.36, 29.01], [6.41, 0.72, 28.97], [7.58, 1.78, 25.99], [2.6, 6.36, 26.87], [8.06, 7.29, 36.51], [7.97, 4.44, 36.17], [9.35, 5.39, 33.91], [6.66, 6.34, 34.08], [8.05, 7.29, 31.5], [7.96, 4.44, 31.5], [9.34, 5.51, 29.11], [6.59, 6.4, 28.96], [7.81, 7.56, 26.12], [8.0, 4.69, 26.9]], "largest_force_eV_per_A": 0.066}, "notes_on_the_results": {"warnings": ["Alone, the slab of SrGa₄O₇ has states deep in its gap, as a face that isn't fully reconstructed does. Its bare levels, the dipole and the work may therefore be far from a real surface's, and so may the line-up where the crystals hardly bond.", "The joined cell has rearranged, moving an atom of O in SrGa₄O₇ by 1.5 Å, and another search could end elsewhere.", "The method joins the film to the table's slab again only where under 0.5 J/m² of work is left, so this joined cell is the search's own, and may not be the lowest. A lower one would have a higher work, and could have another line-up and dipole.", "The comparison with measurements had each search's own bare slabs and joined cell, so it doesn't test a work that is found this way."]}, "run_times": ["structure search with the learned potential PET-MAD and D3 (124 atoms): 265 s on 16 vCPUs (Intel Xeon).", "r²SCAN+rVV10 potentials and edges of a bulk crystal in our DFT code (24 atoms): 7 s on 16 vCPUs (AMD EPYC).", "HSE06 band edges of a bulk crystal in our DFT code (24 atoms): 18 s on 60 vCPUs (AMD EPYC).", "r²SCAN+rVV10 relaxation of a slab in our DFT code, 2 runs (40 to 124 atoms): 177 to 767 s each on 16 vCPUs (AMD EPYC).", "r²SCAN+rVV10 single point of a slab in our DFT code, 2 runs (40 to 124 atoms): 53 to 898 s each on 16 vCPUs (AMD EPYC).", "r²SCAN+rVV10 relaxation of a slab in our DFT code (84 atoms): 44 s on 16 vCPUs (AMD EPYC).", "r²SCAN+rVV10 single point of a slab in our DFT code (84 atoms): 59 s on 16 vCPUs (AMD EPYC).", "r²SCAN+rVV10 single point of the table's slab in our DFT code (84 atoms): 79 s on 16 vCPUs (AMD EPYC).", "HSE06 band edges of SrGa₄O₇, at listed points and over the zone, in our DFT code (24 atoms): 20 s on 16 vCPUs (AMD EPYC)."]}